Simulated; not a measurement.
{"material": "P-3m1 ZrSe₂(0001) on R-3c Ga₂O₃(0001)", "family": "junctions of semiconductors and insulators", "design": {"substrate": "Ga2O3 R-3c", "film": "ZrSe2", "fit": 1}, "method": "One abrupt interface between two stoichiometric slabs in vacuum, at 0 K, with the film strained to the substrate. Indices are on the axes of each space group's standard setting. Each crystal was relaxed beforehand in r²SCAN+rVV10 in VASP. The learned potential PET-MAD ranked its faces and endings, and with D3 chose the arrangement, and but for magnetic metals and some other magnets set the film's thinning and inner displacements and each slab's far face, which DFT holds as they are. r²SCAN+rVV10 in our DFT code (PAW, 480 eV, dipole correction) relaxed up to 6 Å on each side of the interface, and the same atoms of each slab alone, for up to three pairs of endings. The values are those of the pair with the highest work of separation less the cost of its two cuts, which is the potential's less what the bare slabs gain in DFT. Band edges are those of the unstrained bulk crystals in HSE06, plus any spin–orbit shift from r²SCAN in VASP, lined up by the atoms' potentials in each slab's middle, and followed to the interface along any field there.", "check_against_measurements": {"summary": "The valence offsets were compared with published measurements on 103 pairs, whatever face was measured, and the conduction offsets on 40, many of them derived from measured gaps. They were 0.91 and 0.93 eV off (root mean square). Half of the valence offsets were within 0.38 eV, but 19 missed by over 1 eV, and the worst by 3.9 eV. Sorted afterwards, those with a face that is said to be made neutral by a partly filled plane, or with a warning of a field, did no better than predicting no change, and those with a gap of over 6 eV were about 1.2 eV off. The work and the dipole are unchecked. About a fifth of the library was added after this comparison: most of its magnets, ordered alloys and semimetals, every crystal of over 24 atoms, and those with Pr, Nd or a noble gas.", "properties": {"valence offset": {"bar": "missed, with a mean error in a change of 0.92 eV, against a bar of 0.35 and 1.76 for predicting no change", "least_change_taken_as_resolved": "0.95 eV"}, "conduction offset": {"bar": "missed, with a mean error in a change of 0.70 eV, against a bar of 0.35 and 1.42 for predicting no change", "least_change_taken_as_resolved": "0.95 eV"}}}, "known_limit": "Our DFT code often warns that a k-mesh, which is shifted off Γ, lacks the crystal's symmetry. For 107 bulk crystals with that warning, the HSE06 gaps were within 0.1 eV of VASP's. Its effect on the slabs is untested.", "warnings": ["Nothing tests how far the two crystals would react in time, or whether this interface could be grown. Other faces, endings or oxygen contents can give very different values."], "substrate": {"formula": "Ga2O3", "space_group": "R-3c", "lattice_lengths_A": [4.985, 4.985, 13.421], "face": "(0001)", "cells_in_the_ending": 1, "outer_planes_before_relaxing": "Ga, O₃ at 0.8 Å, Ga at 1.6 Å, Ga at 2.2 Å", "on_the_relaxed_bare_face": "each element's outermost atom lies at a depth of 0.0 Å for Ga and 0.1 Å for O", "hse06_gap_eV": 4.63, "r2scan_rvv10_gap_without_spin_orbit_coupling_eV": 3.53, "spin_orbit_coupling_included": true, "bare_ionisation_energy_eV": 7.95, "bare_electron_affinity_eV": 3.31}, "film": {"formula": "ZrSe2", "space_group": "P-3m1", "lattice_lengths_A": [3.796, 3.796, 6.192], "face": "(0001)", "cells_in_the_ending": 1, "outer_planes_before_relaxing": "Se, Zr at 1.6 Å", "on_the_relaxed_bare_face": "each element's outermost atom lies at a depth of 0.0 Å for Se and 1.6 Å for Zr", "note": "The lattice lengths are the unstrained crystal's, and the bare levels the strained film's.", "hse06_gap_eV": 0.85, "r2scan_rvv10_gap_without_spin_orbit_coupling_eV": 0.6, "spin_orbit_coupling_included": true, "bare_ionisation_energy_eV": 5.93, "bare_electron_affinity_eV": 5.08}, "fit": "7 cells of ZrSe₂(0001) on 4 of Ga₂O₃(0001), with [41-50] along [1-210], in 86.1 Å² and 244 atoms; the film is strained by −0.7% and −0.7% in the plane and +1.8% along its normal", "values": {"valence_offset_eV": 1.39, "conduction_offset_eV": -2.39, "work_of_separation_J_per_m2": 0.41, "shortest_distance_across_A": 2.86, "interface_dipole_eV": -0.63, "alignment": "straddling (type I), with the lower conduction edge in ZrSe₂ and the higher valence edge in ZrSe₂"}, "standard_errors": {}, "definitions": {"valence_offset_eV": "The film's valence edge less the substrate's.", "conduction_offset_eV": "The film's conduction edge less the substrate's.", "work_of_separation_J_per_m2": "The energy to part the interface into two relaxed slabs, with the film still strained.", "shortest_distance_across_A": "The shortest distance between an atom of the substrate and one of the film.", "interface_dipole_eV": "How far joining raises the film's levels against the substrate's, from where a common vacuum level puts them."}, "search": ["the learned potential PET-MAD, with D3's dispersion, relaxed 32 placings, and has a work of separation of 0.43 J/m² for this one", "Ga₂O₃ ends, before relaxing and in one cell of its face, in Ga, O₃ at 0.8 Å, Ga at 1.6 Å, Ga at 2.2 Å", "ZrSe₂ ends, before relaxing and in one cell of its face, in Se, Zr at 1.6 Å"], "other_endings": [], "bonding": "shortest distance across 2.86 Å (Se–Ga, the film's atom first); contacts within 1.17 times their covalent radii and 0.7 Å of both atoms' shortest: none", "structure": {"cell_A": [[9.971, 0.0, 0.0], [-4.985, 8.635, 0.0], [0.0, 0.0, 53.76]], "symbols": "Ga O O O Ga Ga O O O Ga Ga O O O Ga Ga O O O Ga Ga O O O Ga Ga O O O Ga Ga O O O Ga Ga O O O Ga Ga O O O Ga Ga O O O Ga Ga O O O Ga Ga O O O Ga Ga O O O Ga Ga O O O Ga Ga O O O Ga Ga O O O Ga Ga O O O Ga Ga O O O Ga Ga O O O Ga Ga O O O Ga Ga O O O Ga Ga O O O Ga Ga O O O Ga Ga O O O Ga Ga O O O Ga Ga O O O Ga Ga O O O Ga Ga O O O Ga Ga O O O Ga Ga O O O Ga Ga O O O Ga Ga O O O Ga Se Zr Se Se Zr Se Se Zr Se Se Zr Se Se Zr Se Se Zr Se Se Zr Se Se Zr Se Se Zr Se Se Zr Se Se Zr Se Se Zr Se Se Zr Se Se Zr Se Se Zr Se Se Zr Se Se Zr Se Se Zr Se Se Zr Se Se Zr Se Se Zr Se Se Zr Se Se Zr Se Se Zr Se Se Zr Se Se Zr Se Se Zr Se Se Zr Se", "substrate_atoms": 160, "positions_from_the_learned_potential_A": [[-0.0, 2.88, 6.6], [1.77, 2.94, 6.73], [-0.94, 4.38, 6.73], [4.15, 1.32, 6.74], [2.49, 1.44, 7.62], [2.49, 4.32, 7.98], [3.26, 2.78, 8.97], [0.95, 1.43, 8.97], [3.27, 0.11, 8.97], [-0.0, 2.88, 9.83], [2.49, 1.44, 10.39], [-0.76, 1.57, 11.22], [1.51, 2.88, 11.22], [-0.76, 4.19, 11.22], [2.49, 4.32, 12.05], [-0.0, 2.88, 12.64], [0.76, 1.31, 13.46], [0.98, 4.32, 13.46], [3.25, 3.01, 13.46], [2.49, 1.44, 14.29], [2.49, 4.32, 14.87], [1.74, 0.13, 15.7], [4.01, 1.44, 15.7], [1.74, 2.75, 15.7], [-0.0, 2.88, 16.52], [2.49, 1.44, 17.11], [0.77, 4.19, 17.92], [-1.51, 2.89, 17.91], [0.76, 1.56, 17.92], [2.49, 4.32, 18.77], [0.01, 2.89, 19.34], [1.74, 2.98, 20.18], [-0.95, 4.34, 20.16], [4.2, 1.32, 20.16], [2.5, 1.45, 21.19], [2.49, 4.32, 21.55], [3.23, 2.82, 22.44], [0.92, 1.4, 22.42], [3.34, 0.12, 22.43], [-0.04, 2.88, 22.72], [-2.49, 7.2, 6.6], [-0.73, 7.26, 6.73], [1.55, 0.06, 6.73], [1.66, 5.63, 6.74], [-0.0, 5.76, 7.62], [4.98, 0.0, 7.98], [0.77, 7.09, 8.97], [-1.54, 5.75, 8.97], [0.78, 4.42, 8.97], [-2.49, 7.2, 9.83], [-0.0, 5.76, 10.39], [-3.25, 5.89, 11.22], [-0.98, 7.2, 11.22], [-3.25, 8.51, 11.22], [-0.0, 8.64, 12.05], [-2.49, 7.2, 12.64], [-1.74, 5.63, 13.46], [-1.51, 8.64, 13.46], [0.76, 7.33, 13.46], [-0.0, 5.76, 14.29], [-0.0, 8.64, 14.87], [-0.76, 4.45, 15.7], [1.51, 5.76, 15.7], [-0.76, 7.07, 15.7], [-2.49, 7.2, 16.52], [-0.0, 5.76, 17.11], [-1.73, 8.5, 17.92], [-4.0, 7.21, 17.92], [-1.75, 5.88, 17.92], [4.99, 0.0, 18.75], [-2.49, 7.2, 19.33], [-0.77, 7.29, 20.19], [1.55, 0.01, 20.2], [1.72, 5.64, 20.18], [0.01, 5.74, 21.19], [0.01, 8.62, 21.51], [0.76, 7.14, 22.42], [-1.56, 5.69, 22.43], [0.82, 4.43, 22.44], [-2.49, 7.2, 22.54], [4.99, 2.88, 6.6], [6.75, 2.94, 6.73], [4.05, 4.38, 6.73], [9.14, 1.32, 6.74], [7.48, 1.44, 7.62], [7.48, 4.32, 7.98], [8.24, 2.78, 8.97], [5.94, 1.43, 8.97], [8.25, 0.11, 8.97], [4.98, 2.88, 9.83], [7.48, 1.44, 10.39], [4.23, 1.57, 11.22], [6.5, 2.88, 11.22], [4.23, 4.19, 11.22], [7.48, 4.32, 12.05], [4.99, 2.88, 12.64], [5.74, 1.31, 13.46], [5.97, 4.32, 13.46], [8.23, 3.01, 13.46], [7.48, 1.44, 14.29], [7.48, 4.32, 14.87], [6.72, 0.13, 15.7], [8.99, 1.44, 15.7], [6.72, 2.75, 15.7], [4.99, 2.88, 16.52], [7.48, 1.44, 17.11], [5.75, 4.19, 17.92], [3.47, 2.89, 17.92], [5.73, 1.57, 17.91], [7.48, 4.31, 18.75], [4.98, 2.88, 19.33], [6.72, 2.99, 20.13], [4.03, 4.33, 20.18], [9.2, 1.32, 20.13], [7.48, 1.44, 21.11], [7.47, 4.32, 21.51], [8.19, 2.81, 22.34], [5.94, 1.37, 22.34], [8.31, 0.14, 22.34], [5.0, 2.84, 22.7], [2.49, 7.2, 6.6], [4.26, 7.26, 6.73], [6.54, 0.06, 6.73], [6.65, 5.63, 6.74], [4.98, 5.76, 7.62], [9.97, 0.0, 7.98], [5.75, 7.09, 8.97], [3.44, 5.75, 8.97], [5.76, 4.42, 8.97], [2.49, 7.2, 9.83], [4.99, 5.76, 10.39], [1.74, 5.89, 11.22], [4.01, 7.2, 11.22], [1.74, 8.51, 11.22], [4.99, 8.64, 12.05], [2.49, 7.2, 12.64], [3.25, 5.63, 13.46], [3.47, 8.64, 13.46], [5.74, 7.33, 13.46], [4.99, 5.76, 14.29], [4.99, 8.64, 14.87], [4.23, 4.45, 15.7], [6.5, 5.76, 15.7], [4.23, 7.07, 15.7], [2.49, 7.2, 16.52], [4.99, 5.76, 17.11], [3.25, 8.5, 17.91], [0.98, 7.2, 17.92], [3.24, 5.88, 17.92], [9.97, 0.0, 18.75], [2.5, 7.18, 19.34], [4.23, 7.29, 20.16], [6.52, 0.0, 20.13], [6.69, 5.66, 20.19], [4.97, 5.75, 21.19], [0.01, 0.01, 21.51], [5.7, 7.14, 22.43], [3.43, 5.7, 22.44], [5.81, 4.42, 22.42], [2.52, 7.22, 22.71], [1.11, 8.4, 47.16], [7.53, 1.41, 45.58], [3.24, 7.99, 44.01], [1.11, 8.4, 40.99], [7.52, 1.41, 39.41], [3.25, 7.99, 37.83], [1.11, 8.4, 34.69], [7.52, 1.41, 33.11], [3.25, 7.99, 31.52], [1.1, 8.45, 28.48], [7.51, 1.41, 26.88], [3.2, 7.94, 25.35], [-2.45, 7.17, 47.16], [3.96, 0.17, 45.58], [-0.32, 6.76, 44.01], [-2.45, 7.17, 40.99], [3.96, 0.18, 39.41], [-0.31, 6.75, 37.83], [-2.45, 7.17, 34.69], [3.96, 0.18, 33.11], [-0.31, 6.75, 31.52], [-2.46, 7.18, 28.5], [3.94, 0.17, 26.91], [-0.31, 6.75, 25.37], [0.4, 4.7, 47.16], [1.83, 6.34, 45.58], [2.53, 4.29, 44.01], [0.4, 4.7, 40.99], [1.82, 6.35, 39.41], [2.54, 4.29, 37.83], [0.4, 4.7, 34.69], [1.82, 6.35, 33.11], [2.54, 4.29, 31.52], [0.35, 4.69, 28.54], [1.78, 6.31, 27.0], [2.52, 4.3, 25.42], [3.96, 5.93, 47.16], [5.39, 7.57, 45.58], [6.09, 5.52, 44.01], [3.96, 5.93, 40.99], [5.38, 7.58, 39.41], [6.1, 5.52, 37.83], [3.96, 5.93, 34.69], [5.38, 7.58, 33.11], [6.1, 5.52, 31.52], [3.95, 5.98, 28.54], [5.39, 7.58, 26.91], [6.07, 5.52, 25.37], [6.81, 3.47, 47.16], [-1.73, 5.11, 45.58], [-1.03, 3.06, 44.01], [6.81, 3.47, 40.99], [-1.74, 5.11, 39.41], [-1.03, 3.05, 37.83], [6.81, 3.47, 34.69], [-1.74, 5.11, 33.11], [-1.03, 3.05, 31.52], [6.83, 3.45, 28.48], [-1.75, 5.13, 26.91], [-0.97, 3.06, 25.35], [-0.32, 1.0, 47.16], [1.12, 2.64, 45.58], [1.82, 0.59, 44.01], [-0.31, 1.0, 40.99], [1.11, 2.64, 39.41], [1.82, 0.59, 37.83], [-0.31, 1.0, 34.69], [1.11, 2.64, 33.11], [1.82, 0.59, 31.52], [-0.36, 0.99, 28.48], [1.15, 2.63, 27.0], [1.81, 0.61, 25.37], [3.25, 2.23, 47.16], [4.68, 3.87, 45.58], [5.38, 1.82, 44.01], [3.25, 2.23, 40.99], [4.67, 3.88, 39.41], [5.38, 1.82, 37.83], [3.25, 2.23, 34.69], [4.67, 3.88, 33.11], [5.38, 1.82, 31.52], [3.27, 2.22, 28.54], [4.65, 3.92, 27.0], [5.34, 1.89, 25.35]], "relaxed_positions_A": [[-0.0, 2.88, 6.6], [1.77, 2.94, 6.73], [-0.94, 4.38, 6.73], [4.15, 1.32, 6.74], [2.49, 1.44, 7.62], [2.49, 4.32, 7.98], [3.26, 2.78, 8.97], [0.95, 1.43, 8.97], [3.27, 0.11, 8.97], [-0.0, 2.88, 9.83], [2.49, 1.44, 10.39], [-0.76, 1.57, 11.22], [1.51, 2.88, 11.22], [-0.76, 4.19, 11.22], [2.49, 4.32, 12.05], [0.0, 2.88, 12.64], [0.76, 1.31, 13.46], [0.98, 4.32, 13.46], [3.25, 3.01, 13.46], [2.49, 1.44, 14.29], [2.49, 4.32, 14.87], [1.74, 0.13, 15.7], [4.01, 1.44, 15.7], [1.74, 2.75, 15.7], [0.0, 2.88, 16.52], [2.49, 1.44, 17.11], [0.77, 4.19, 17.93], [-1.51, 2.88, 17.92], [0.76, 1.56, 17.93], [2.49, 4.32, 18.77], [0.01, 2.89, 19.33], [1.73, 2.98, 20.18], [-0.95, 4.34, 20.17], [4.2, 1.33, 20.17], [2.5, 1.45, 21.18], [2.49, 4.32, 21.54], [3.22, 2.82, 22.43], [0.92, 1.39, 22.41], [3.34, 0.12, 22.42], [-0.03, 2.89, 22.65], [-2.49, 7.2, 6.6], [-0.73, 7.26, 6.73], [1.55, 0.06, 6.73], [1.66, 5.63, 6.74], [-0.0, 5.76, 7.62], [4.98, 0.0, 7.98], [0.77, 7.09, 8.97], [-1.54, 5.75, 8.97], [0.78, 4.42, 8.97], [-2.49, 7.2, 9.83], [-0.0, 5.76, 10.39], [-3.25, 5.89, 11.22], [-0.98, 7.2, 11.22], [-3.25, 8.51, 11.22], [0.0, 8.64, 12.05], [-2.49, 7.2, 12.64], [-1.74, 5.63, 13.46], [-1.51, 8.64, 13.46], [0.76, 7.33, 13.46], [0.0, 5.76, 14.29], [0.0, 8.64, 14.87], [-0.76, 4.45, 15.7], [1.51, 5.76, 15.7], [-0.76, 7.07, 15.7], [-2.49, 7.2, 16.52], [0.0, 5.76, 17.11], [-1.73, 8.5, 17.93], [-4.01, 7.21, 17.93], [-1.74, 5.88, 17.93], [4.99, 0.0, 18.75], [-2.49, 7.2, 19.31], [-0.77, 7.29, 20.19], [1.56, 0.01, 20.19], [1.72, 5.64, 20.18], [0.01, 5.75, 21.18], [0.01, 8.63, 21.5], [0.75, 7.14, 22.41], [-1.56, 5.69, 22.42], [0.83, 4.44, 22.43], [-2.49, 7.2, 22.48], [4.99, 2.88, 6.6], [6.75, 2.94, 6.73], [4.05, 4.38, 6.73], [9.14, 1.32, 6.74], [7.48, 1.44, 7.62], [7.48, 4.32, 7.98], [8.24, 2.78, 8.97], [5.94, 1.43, 8.97], [8.25, 0.11, 8.97], [4.98, 2.88, 9.83], [7.48, 1.44, 10.39], [4.23, 1.57, 11.22], [6.5, 2.88, 11.22], [4.23, 4.19, 11.22], [7.48, 4.32, 12.05], [4.99, 2.88, 12.64], [5.74, 1.31, 13.46], [5.97, 4.32, 13.46], [8.23, 3.01, 13.46], [7.48, 1.44, 14.29], [7.48, 4.32, 14.87], [6.72, 0.13, 15.7], [8.99, 1.44, 15.7], [6.72, 2.75, 15.7], [4.99, 2.88, 16.52], [7.48, 1.44, 17.11], [5.74, 4.19, 17.93], [3.47, 2.89, 17.93], [5.74, 1.57, 17.92], [7.48, 4.31, 18.75], [4.98, 2.88, 19.32], [6.71, 2.99, 20.14], [4.03, 4.33, 20.18], [9.2, 1.33, 20.14], [7.48, 1.44, 21.12], [7.47, 4.32, 21.5], [8.19, 2.81, 22.35], [5.94, 1.37, 22.35], [8.31, 0.14, 22.35], [4.99, 2.85, 22.62], [2.49, 7.2, 6.6], [4.26, 7.26, 6.73], [6.54, 0.06, 6.73], [6.65, 5.63, 6.74], [4.98, 5.76, 7.62], [9.97, 0.0, 7.98], [5.75, 7.09, 8.97], [3.44, 5.75, 8.97], [5.76, 4.42, 8.97], [2.49, 7.2, 9.83], [4.99, 5.76, 10.39], [1.74, 5.89, 11.22], [4.01, 7.2, 11.22], [1.74, 8.51, 11.22], [4.99, 8.64, 12.05], [2.49, 7.2, 12.64], [3.25, 5.63, 13.46], [3.47, 8.64, 13.46], [5.74, 7.33, 13.46], [4.99, 5.76, 14.29], [4.99, 8.64, 14.87], [4.23, 4.45, 15.7], [6.5, 5.76, 15.7], [4.23, 7.07, 15.7], [2.49, 7.2, 16.52], [4.99, 5.76, 17.11], [3.25, 8.5, 17.92], [0.97, 7.2, 17.93], [3.24, 5.88, 17.93], [9.96, 0.0, 18.75], [2.5, 7.19, 19.32], [4.23, 7.29, 20.17], [6.52, 0.01, 20.14], [6.7, 5.66, 20.19], [4.97, 5.76, 21.17], [0.0, 0.01, 21.5], [5.7, 7.15, 22.42], [3.43, 5.7, 22.43], [5.81, 4.42, 22.41], [2.51, 7.22, 22.63], [1.1, 8.41, 47.19], [7.52, 1.41, 45.61], [3.24, 7.99, 44.04], [1.1, 8.41, 41.02], [7.52, 1.42, 39.44], [3.24, 7.99, 37.85], [1.1, 8.41, 34.72], [7.52, 1.42, 33.14], [3.24, 7.99, 31.55], [1.1, 8.43, 28.48], [7.51, 1.41, 26.89], [3.22, 7.96, 25.34], [-2.46, 7.17, 47.19], [3.96, 0.18, 45.61], [-0.32, 6.76, 44.04], [-2.46, 7.17, 41.02], [3.95, 0.18, 39.44], [-0.32, 6.76, 37.85], [-2.46, 7.17, 34.72], [3.95, 0.18, 33.14], [-0.32, 6.76, 31.55], [-2.46, 7.17, 28.49], [3.94, 0.16, 26.9], [-0.31, 6.75, 25.35], [0.39, 4.7, 47.19], [1.82, 6.34, 45.61], [2.53, 4.29, 44.04], [0.39, 4.7, 41.02], [1.82, 6.35, 39.44], [2.53, 4.29, 37.85], [0.39, 4.7, 34.72], [1.82, 6.35, 33.14], [2.53, 4.29, 31.55], [0.37, 4.69, 28.52], [1.79, 6.32, 26.96], [2.53, 4.29, 25.38], [3.95, 5.94, 47.19], [5.38, 7.58, 45.61], [6.09, 5.53, 44.04], [3.95, 5.94, 41.02], [5.38, 7.58, 39.44], [6.09, 5.53, 37.85], [3.95, 5.94, 34.72], [5.38, 7.58, 33.14], [6.09, 5.53, 31.55], [3.95, 5.96, 28.52], [5.39, 7.58, 26.9], [6.07, 5.52, 25.35], [6.8, 3.47, 47.19], [-1.74, 5.11, 45.61], [-1.04, 3.06, 44.04], [6.8, 3.47, 41.02], [-1.74, 5.12, 39.44], [-1.03, 3.06, 37.85], [6.8, 3.47, 34.72], [-1.74, 5.12, 33.14], [-1.03, 3.06, 31.55], [6.83, 3.46, 28.48], [-1.75, 5.13, 26.9], [-0.99, 3.06, 25.34], [-0.32, 1.0, 47.19], [1.11, 2.64, 45.61], [1.81, 0.59, 44.04], [-0.32, 1.0, 41.02], [1.11, 2.65, 39.44], [1.82, 0.59, 37.85], [-0.32, 1.0, 34.72], [1.11, 2.65, 33.14], [1.82, 0.59, 31.55], [-0.34, 0.99, 28.48], [1.14, 2.64, 26.96], [1.82, 0.61, 25.35], [3.24, 2.24, 47.19], [4.67, 3.88, 45.61], [5.37, 1.83, 44.04], [3.24, 2.24, 41.02], [4.67, 3.88, 39.44], [5.38, 1.82, 37.85], [3.24, 2.24, 34.72], [4.67, 3.88, 33.14], [5.38, 1.82, 31.55], [3.26, 2.22, 28.52], [4.66, 3.91, 26.96], [5.36, 1.86, 25.34]], "largest_force_eV_per_A": 0.062}, "run_times": ["structure search with the learned potential PET-MAD and D3 (244 atoms): 776 s on 16 vCPUs (AMD EPYC).", "r²SCAN+rVV10 potentials and edges of a bulk crystal in our DFT code, 2 runs (3 to 10 atoms): 5 to 6 s each on 16 vCPUs (AMD EPYC).", "HSE06 band edges of a bulk crystal in our DFT code, 2 runs (3 to 10 atoms): 7 s each on 16 vCPUs (AMD EPYC).", "r²SCAN+rVV10 relaxation of a slab in our DFT code, 3 runs (84 to 244 atoms): 44 to 679 s each on 16 vCPUs (Intel Xeon).", "r²SCAN+rVV10 single point of a slab in our DFT code (244 atoms): 773 s on 60 vCPUs (AMD EPYC).", "r²SCAN+rVV10 single point of a slab in our DFT code, 2 runs (84 to 160 atoms): 71 to 188 s each on 16 vCPUs (Intel Xeon)."]}